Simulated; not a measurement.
{"material": "Fd-3m Ge(110) on P-62m CaP(10-10)", "family": "junctions of semiconductors and insulators", "design": {"substrate": "CaP", "film": "Ge", "fit": 1}, "method": "One abrupt interface between two stoichiometric slabs in vacuum, at 0 K, with the film strained to the substrate. Indices are on the axes of each space group's standard setting. Each crystal was relaxed beforehand in r²SCAN+rVV10 in VASP. The learned potential PET-MAD ranked its faces and endings, and with D3 chose the arrangement, and but for magnetic metals and some other magnets set the film's thinning and inner displacements and each slab's far face, which DFT holds as they are. r²SCAN+rVV10 in our DFT code (PAW, 480 eV, dipole correction) relaxed up to 6 Å on each side of the interface, and the same atoms of each slab alone, for up to three pairs of endings. The values are those of the pair with the highest work of separation less the cost of its two cuts, which is the potential's less what the bare slabs gain in DFT. Band edges are those of the unstrained bulk crystals in HSE06, plus any spin–orbit shift from r²SCAN in VASP, lined up by the atoms' potentials in each slab's middle, and followed to the interface along any field there.", "check_against_measurements": {"summary": "The valence offsets were compared with published measurements on 103 pairs, whatever face was measured, and the conduction offsets on 40, many of them derived from measured gaps. They were 0.91 and 0.93 eV off (root mean square). Half of the valence offsets were within 0.38 eV, but 19 missed by over 1 eV, and the worst by 3.9 eV. Sorted afterwards, those with a face that is said to be made neutral by a partly filled plane, or with a warning of a field, did no better than predicting no change, and those with a gap of over 6 eV were about 1.2 eV off. The work and the dipole are unchecked. About a fifth of the library was added after this comparison: most of its magnets, ordered alloys and semimetals, every crystal of over 24 atoms, and those with Pr, Nd or a noble gas.", "properties": {"valence offset": {"bar": "missed, with a mean error in a change of 0.92 eV, against a bar of 0.35 and 1.76 for predicting no change", "least_change_taken_as_resolved": "0.95 eV"}, "conduction offset": {"bar": "missed, with a mean error in a change of 0.70 eV, against a bar of 0.35 and 1.42 for predicting no change", "least_change_taken_as_resolved": "0.95 eV"}}}, "known_limit": "Our DFT code often warns that a k-mesh, which is shifted off Γ, lacks the crystal's symmetry. For 107 bulk crystals with that warning, the HSE06 gaps were within 0.1 eV of VASP's. Its effect on the slabs is untested.", "warnings": ["Nothing tests how far the two crystals would react in time, or whether this interface could be grown. Other faces, endings or oxygen contents can give very different values."], "caution": "Some of these results are doubtful; see the notes after them.", "substrate": {"formula": "CaP", "space_group": "P-62m", "lattice_lengths_A": [7.626, 7.626, 5.704], "face": "(10-10)", "cells_in_the_ending": 1, "outer_planes_before_relaxing": "CaP₂, Ca at 0.3 Å, Ca₂P₂ at 2.4 Å", "on_the_relaxed_bare_face": "each element's outermost atom lies at a depth of 0.0 Å for Ca and 0.0 Å for P", "hse06_gap_eV": 1.03, "r2scan_rvv10_gap_without_spin_orbit_coupling_eV": 0.59, "spin_orbit_coupling_included": false, "bare_ionisation_energy_eV": 3.34, "bare_electron_affinity_eV": 2.31}, "film": {"formula": "Ge", "space_group": "Fd-3m", "lattice_lengths_A": [5.658, 5.658, 5.658], "face": "(110)", "cells_in_the_ending": 1, "outer_planes_before_relaxing": "Ge₂, Ge₂ at 2.0 Å", "note": "The lattice lengths are the unstrained crystal's, and the bare levels the strained film's.", "hse06_gap_eV": 0.67, "r2scan_rvv10_gap_without_spin_orbit_coupling_eV": 0.44, "spin_orbit_coupling_included": true, "bare_ionisation_energy_eV": 4.75, "bare_electron_affinity_eV": 4.08}, "fit": "2 cells of Ge(110) on 1 of CaP(10-10), with [001] along [0001], in 43.5 Å² and 96 atoms; the film is strained by +0.8% and −4.7% in the plane and +0.9% along its normal", "values": {"valence_offset_eV": 0.93, "conduction_offset_eV": 0.57, "work_of_separation_J_per_m2": 1.7, "shortest_distance_across_A": 2.48, "interface_dipole_eV": 2.34, "alignment": "staggered (type II), with the lower conduction edge in CaP and the higher valence edge in Ge"}, "standard_errors": {"valence_offset_eV": 0.2, "conduction_offset_eV": 0.2, "interface_dipole_eV": 0.2}, "definitions": {"valence_offset_eV": "The film's valence edge less the substrate's.", "conduction_offset_eV": "The film's conduction edge less the substrate's.", "work_of_separation_J_per_m2": "The energy to part the interface into two relaxed slabs, with the film still strained.", "shortest_distance_across_A": "The shortest distance between an atom of the substrate and one of the film.", "interface_dipole_eV": "How far joining raises the film's levels against the substrate's, from where a common vacuum level puts them.", "standard_errors": "Rough allowances for tied endings, a field in a slab, charge in r²SCAN's bands or a semimetal's gap on the k-mesh. They aren't statistical, and leave out the method's own error."}, "search": ["the learned potential PET-MAD, with D3's dispersion, relaxed 32 placings, and has a work of separation of 1.79 J/m² for this one", "CaP ends, before relaxing and in one cell of its face, in CaP₂, Ca at 0.3 Å, Ca₂P₂ at 2.4 Å", "Ge ends, before relaxing and in one cell of its face, in Ge₂, Ge₂ at 2.0 Å", "the far face of Ge, away from the interface, is capped with hydrogen, which the count of atoms includes"], "other_endings": [], "bonding": "shortest distance across 2.48 Å (Ge–P, the film's atom first); contacts within 1.17 times their covalent radii and 0.7 Å of both atoms' shortest: Ge–P 4.6 per nm² at 2.48–2.56 Å, Ge–Ca 11.5 per nm² at 2.72–3.28 Å", "structure": {"cell_A": [[5.704, 0.0, 0.0], [0.0, 7.626, 0.0], [0.0, 0.0, 61.44]], "symbols": "Ca P P Ca Ca Ca P P Ca P P Ca Ca P P Ca Ca Ca P P Ca P P Ca Ca P P Ca Ca Ca P P Ca P P Ca Ca P P Ca Ca Ca P P Ca P P Ca Ge Ge Ge Ge Ge Ge Ge Ge Ge Ge Ge Ge Ge Ge Ge Ge Ge Ge Ge Ge Ge Ge H H Ge Ge Ge Ge Ge Ge Ge Ge Ge Ge Ge Ge Ge Ge Ge Ge Ge Ge Ge Ge Ge Ge H H", "substrate_atoms": 48, "positions_from_the_learned_potential_A": [[2.85, 5.47, 6.89], [4.59, 7.57, 6.92], [1.1, 7.57, 6.92], [0.0, 2.43, 7.16], [5.7, 6.14, 9.12], [2.85, 1.05, 9.05], [3.98, 3.79, 9.0], [1.73, 3.79, 9.01], [0.0, 2.62, 11.12], [4.56, 0.0, 11.27], [1.15, 0.0, 11.27], [2.85, 5.18, 11.43], [2.85, 1.36, 13.31], [4.56, 3.81, 13.47], [1.15, 3.81, 13.47], [0.0, 6.45, 13.63], [0.0, 2.35, 15.67], [2.85, 4.9, 15.67], [3.97, 7.63, 15.67], [1.73, 7.63, 15.67], [0.0, 6.45, 17.7], [4.56, 3.81, 17.87], [1.15, 3.81, 17.87], [2.85, 1.36, 18.03], [2.85, 5.18, 19.91], [4.56, 7.63, 20.07], [1.15, 7.63, 20.07], [0.0, 2.64, 20.24], [0.0, 6.16, 22.27], [2.85, 1.09, 22.27], [3.97, 3.81, 22.27], [1.73, 3.81, 22.27], [0.0, 2.64, 24.31], [4.56, 0.0, 24.48], [1.15, 0.0, 24.48], [2.85, 5.18, 24.63], [2.85, 1.36, 26.47], [4.54, 3.8, 26.7], [1.16, 3.8, 26.7], [0.0, 6.41, 26.79], [5.7, 2.33, 28.83], [2.84, 4.96, 28.89], [4.0, 7.58, 28.77], [1.71, 7.6, 28.79], [5.69, 6.62, 31.05], [4.54, 3.79, 31.15], [1.03, 3.99, 31.08], [2.86, 1.5, 30.79], [3.28, 2.97, 53.32], [1.83, 1.06, 53.32], [0.44, 1.06, 51.32], [4.67, 2.97, 51.33], [3.29, 2.97, 49.31], [1.82, 1.06, 49.31], [0.44, 1.06, 47.29], [4.67, 2.97, 47.29], [3.29, 2.96, 45.28], [1.82, 1.06, 45.28], [0.44, 1.06, 43.26], [4.67, 2.97, 43.26], [3.29, 2.96, 41.24], [1.82, 1.06, 41.24], [0.44, 1.06, 39.22], [4.67, 2.97, 39.22], [3.28, 2.98, 37.2], [1.85, 1.04, 37.24], [0.45, 1.02, 35.27], [4.75, 2.96, 35.26], [3.38, 2.97, 33.27], [1.61, 1.04, 33.17], [4.2, 2.97, 54.55], [0.92, 1.06, 54.55], [3.28, 6.78, 53.32], [1.83, 4.88, 53.32], [0.44, 4.87, 51.32], [4.67, 6.78, 51.33], [3.29, 6.78, 49.31], [1.82, 4.87, 49.31], [0.44, 4.87, 47.29], [4.67, 6.78, 47.29], [3.29, 6.78, 45.28], [1.82, 4.87, 45.28], [0.44, 4.87, 43.26], [4.67, 6.78, 43.26], [3.29, 6.78, 41.24], [1.82, 4.87, 41.24], [0.44, 4.87, 39.22], [4.67, 6.78, 39.22], [3.32, 6.76, 37.19], [1.8, 4.89, 37.17], [0.44, 4.91, 35.13], [4.6, 6.79, 35.1], [3.35, 6.91, 32.95], [1.93, 4.89, 33.16], [4.2, 6.78, 54.55], [0.92, 4.87, 54.55]], "relaxed_positions_A": [[2.85, 5.47, 6.89], [4.59, 7.57, 6.92], [1.1, 7.57, 6.92], [0.0, 2.43, 7.16], [5.7, 6.14, 9.12], [2.85, 1.05, 9.05], [3.98, 3.79, 9.0], [1.73, 3.79, 9.01], [0.0, 2.62, 11.12], [4.56, 0.0, 11.27], [1.15, 0.0, 11.27], [2.85, 5.18, 11.43], [2.85, 1.36, 13.31], [4.56, 3.81, 13.47], [1.15, 3.81, 13.47], [0.0, 6.45, 13.63], [0.0, 2.35, 15.67], [2.85, 4.9, 15.67], [3.97, 7.63, 15.67], [1.73, 7.63, 15.67], [0.0, 6.45, 17.7], [4.56, 3.81, 17.87], [1.15, 3.81, 17.87], [2.85, 1.36, 18.03], [2.85, 5.18, 19.91], [4.56, 7.63, 20.07], [1.15, 7.63, 20.07], [0.0, 2.64, 20.24], [0.0, 6.16, 22.27], [2.85, 1.09, 22.27], [3.97, 3.81, 22.27], [1.73, 3.81, 22.27], [0.0, 2.64, 24.31], [4.56, 0.0, 24.48], [1.15, 0.0, 24.48], [2.85, 5.18, 24.63], [2.86, 1.36, 26.48], [4.55, 3.81, 26.7], [1.16, 3.8, 26.7], [0.01, 6.42, 26.81], [5.72, 2.35, 28.86], [2.84, 4.96, 28.95], [4.01, 7.59, 28.77], [1.74, 7.62, 28.79], [5.7, 6.64, 31.12], [4.51, 3.8, 31.19], [0.99, 3.97, 31.09], [2.9, 1.47, 30.83], [3.26, 2.97, 53.32], [1.82, 1.07, 53.32], [0.42, 1.06, 51.32], [4.65, 2.97, 51.33], [3.27, 2.97, 49.31], [1.8, 1.06, 49.31], [0.42, 1.06, 47.29], [4.65, 2.97, 47.29], [3.27, 2.97, 45.28], [1.8, 1.06, 45.28], [0.42, 1.06, 43.26], [4.65, 2.97, 43.26], [3.27, 2.97, 41.24], [1.8, 1.06, 41.24], [0.42, 1.06, 39.22], [4.65, 2.97, 39.22], [3.25, 2.99, 37.22], [1.83, 1.04, 37.25], [0.43, 1.01, 35.28], [4.73, 2.95, 35.28], [3.35, 2.96, 33.3], [1.55, 1.06, 33.16], [4.18, 2.97, 54.55], [0.9, 1.07, 54.55], [3.26, 6.79, 53.32], [1.82, 4.88, 53.32], [0.42, 4.88, 51.32], [4.65, 6.78, 51.33], [3.27, 6.78, 49.31], [1.8, 4.88, 49.31], [0.42, 4.88, 47.29], [4.65, 6.78, 47.29], [3.27, 6.78, 45.28], [1.8, 4.88, 45.28], [0.42, 4.88, 43.26], [4.65, 6.78, 43.26], [3.27, 6.78, 41.24], [1.8, 4.88, 41.24], [0.42, 4.88, 39.22], [4.65, 6.78, 39.22], [3.3, 6.76, 37.2], [1.78, 4.9, 37.18], [0.39, 4.92, 35.14], [4.56, 6.79, 35.11], [3.32, 6.93, 32.96], [1.93, 4.89, 33.2], [4.18, 6.78, 54.55], [0.9, 4.88, 54.55]], "largest_force_eV_per_A": 0.026}, "notes_on_the_results": {"warnings": ["Alone, the slab of Ge has states deep in its gap, as a face that isn't fully reconstructed does. Its bare levels, the dipole and the work may therefore be far from a real surface's, and so may the line-up where the crystals hardly bond.", "In r²SCAN's narrower gaps the two crystals' bands overlap, so charge that passes between them may make the offsets too small."]}, "run_times": ["structure search with the learned potential PET-MAD and D3 (96 atoms): 150 s on 16 vCPUs (Intel Xeon).", "r²SCAN+rVV10 potentials and edges of a bulk crystal in our DFT code, 2 runs (2 to 12 atoms): 3 to 6 s each on 16 vCPUs (AMD EPYC).", "HSE06 band edges of a bulk crystal in our DFT code, 2 runs (2 to 12 atoms): 4 to 13 s each on 16 vCPUs (AMD EPYC).", "r²SCAN+rVV10 relaxation of a slab in our DFT code, 3 runs (48 to 96 atoms): 56 to 330 s each on 16 vCPUs (AMD EPYC, Intel Xeon).", "r²SCAN+rVV10 single point of a slab in our DFT code, 3 runs (48 to 96 atoms): 59 to 192 s each on 16 vCPUs (Intel Xeon)."]}